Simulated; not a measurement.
{"property": "binding of a point defect to a dislocation", "host": "Al", "host_structure": "fcc", "dislocation": "1/2⟨110⟩ edge dislocation", "burgers_vector": "1/2⟨110⟩, 2.84 Å long", "line": "⟨112⟩", "glide_plane": "{111}", "defect": "V in place of Al", "series": ["Substitutes for Al, and its vacancy, at the 1/2⟨110⟩ edge dislocation in Al, by defect", "V in place of Al at the dislocations of Al, by dislocation", "Substitutional V at the 1/2⟨110⟩ edge dislocation in fcc elements, by host"], "definition": "The defect's energy in the perfect crystal less that at its best place found at the core, each over the same cell without it, so that a positive value means attraction. The defect is defined by the atoms added and removed, and may take any shape.", "cell": "A periodic cell of 744 atoms, 9.8 Å long along the line, has two straight dislocations of opposite sign. Each lies 25 Å from the nearest other, and the cell was strained to cancel its mean normal stresses across the line, which leaves shear stresses of up to 0.4 GPa. Like dislocations repeat every 44 Å on a glide plane, which makes a split or spread core narrower than a lone one. One dislocation takes the defect.", "method": "Plane-wave PAW DFT in our DFT code, at 0 K, with no vibrations or spin–orbit coupling. Every run has a cutoff of 330 eV (the middle of its fade, and below the program's default for many elements) and Gaussian smearing of 0.25 eV. PBEsol relaxed the structures, at its own lattice. The values in r²SCAN and RPBE are single points on those, scaled to each one's own volume. Each supercell's energy follows our DFT code's search for lower electronic states, magnetic ones included. The reference is a perfect supercell of 288 atoms with the same length along the line. Forces are under 0.02 eV/Å, with the atoms over 11 Å across the line from the defect held, on a 1×1×2 k-mesh that is shifted by a quarter step. Half-shifted meshes of 2×2×7 and 3×3×7 in the two cells, run from the same moments with no new search, change PBEsol's binding by -0.03 eV, which is added to each method's value. They also decide between places within 0.08 eV.", "search": "At the core the learned potential PET-OMat made 45 relaxations, from unlike sites and from random leaps. DFT relaxed 6 structures: the lowest of those and some sites picked for their strain or bonding. The perfect crystal was searched likewise, with 1 in DFT.", "known_errors": "This kind of calculation narrowly missed its check against measurements. r²SCAN gave 9 of 13 bindings within a factor of 1.5 (median error 18%), while H in Al, N in Fe, O in Ta and Ag in Al were 36 to 70% too weak. Differences between like cases had 13 of 16 signs right, but a median error of 53%, where 50% was allowed. That covers only the hosts Al, Fe, Ni, Cu, Ag, Ta and W. In a test with embedded-atom potentials, this cell bound a vacancy 16% more strongly in Al and 26% more strongly in Cu than a cell over twice as wide. In 5 DFT repeats, a line at least half as long again changed the binding by 0.015 eV (3%) on average. In 11 random cases, a search twice as wide and from another seed changed none by over 0.03 eV (3%). On nine bindings in Al, Cu, Mo and W, eight of them in smaller cells, r²SCAN in VASP differed by 0.012 eV (2%) on average, and by at most 0.035 eV (9%). On 27 in Al, Nb and Ta it differed by 0.029 eV (4%) on average, and most for Fe, whose moments differed too: by 0.12 eV (14%) in Ta, and by 0.23 eV in Nb, where our DFT code found no binding. In 58 tests of r²SCAN, PBEsol and RPBE on small cells, these settings gave forces within 0.5% of those at 600 eV with the default cores.", "doubts": ["Some of these results are doubtful; see the notes after them."], "binding_energy_eV": {"PBEsol": 0.01, "r²SCAN": -0.01, "RPBE": 0.0}, "agreement": "At least one is within 0.03 eV of zero, so the sign is unsure. They span 0.02 eV, or 300% of their mean size.", "by_place": {"about": "PBEsol's binding at each unlike place that it relaxed, on the relaxations' mesh, plus the finer meshes' change of the best place's binding. So the other rows can be 0.1 eV off.", "columns": ["x from the core's middle (Å)", "y", "the clean site's volume (% over the crystal's)", "nearest atoms", "binding (eV)"], "rows": [[3.3, -3.4, -2.4, "12 Al at 2.67–2.81 Å", 0.01], [3.4, -12.7, 0.0, "12 Al at 2.76–2.78 Å", 0.03, "between the dislocations"], [-0.8, -1.0, -1.4, "12 Al at 2.63–2.94 Å", 0.02], [1.9, -1.0, -1.7, "12 Al at 2.62–3.08 Å", 0.01], [4.6, -1.0, -1.9, "11 Al at 2.61–2.80 Å", -0.01], [-2.4, 1.4, 8.0, "12 Al at 2.69–2.95 Å", -0.31]]}, "structures_in_PBEsol": {"about": "Of the main states. Atoms are given in Å from the guest, with z along the line, and at the core y normal to {111}. The crystal's nearest neighbours are 2.84 Å apart. A Löwdin charge depends on its basis, and suits only a comparison of the two places.", "clean_core": {"atoms_unlike_the_crystal's_by_common_neighbour_analysis_in_4.92_ang_of_line": {"hcp": 7, "other": 8}}, "at_the_core": {"ang_from_the_core's_middle": 4.7, "side": "the extra half-plane's (compressed)", "clean_site's_Voronoi_volume_percent_over_the_crystal's": -2.4, "nearest_atoms": "12 Al at 2.67–2.81 Å", "ang_off_its_site": 0.04, "host_atoms_that_moved_over_0.3_bonds": 0, "Lowdin_charge_e": 0.46, "moment_added_to_the_cell_muB": 0.0, "atoms": ["V 0.00 0.00 0.00", "Al -2.67 -0.05 -0.03", "Al 2.69 0.10 0.02", "Al -1.33 -0.03 2.38", "Al -1.38 2.25 0.69", "Al 1.37 0.02 -2.39", "Al 1.27 2.32 0.78", "Al -1.33 -0.05 -2.42", "Al 1.42 -2.24 -0.79", "Al 1.36 0.03 2.41", "Al -1.30 -2.31 -0.81", "Al 0.06 -2.28 1.60", "Al -0.04 2.26 -1.67", "Al 2.65 2.49 -1.63", "Al -2.73 -2.41 1.64", "Al 2.84 -2.27 1.68", "Al -0.05 2.33 3.26", "Al -2.74 2.38 -1.83", "Al 0.06 -2.36 -3.32"]}, "in_the_perfect_crystal": {"nearest_atoms": "12 Al at 2.76–2.78 Å", "ang_off_its_site": 0.0, "host_atoms_that_moved_over_0.3_bonds": 0, "Lowdin_charge_e": 0.47, "moment_added_to_the_cell_muB": 0.0, "atoms": ["V 0.00 0.00 0.00", "Al 0.00 -2.26 1.59", "Al 0.00 2.26 -1.59", "Al -1.38 -2.26 -0.81", "Al 1.38 2.26 0.81", "Al 2.77 0.00 0.00", "Al -2.77 0.00 0.00", "Al 1.39 0.00 2.40", "Al -1.38 0.00 -2.40", "Al 1.38 -2.26 -0.81", "Al -1.38 2.26 0.81", "Al -1.38 0.00 2.41", "Al 1.38 0.00 -2.41", "Al 2.86 -2.33 1.65", "Al -2.86 2.33 -1.65", "Al -2.86 -2.34 1.65", "Al 2.86 2.34 -1.65", "Al 0.00 2.33 3.33", "Al 0.00 -2.33 -3.34"]}}, "notes_on_the_results": {"doubts": ["The defect is hardly bound or is repelled, so the value is only that of the best place tried, 5 Å from the core's middle, and would tend to zero farther out."]}, "run_times": ["PBEsol relaxation of the host alone in the dipole's cell, with a search for lower electronic states, in our DFT code (744 atoms): 41 s on one H100.", "a search of a defect's sites and shapes, with the learned potential PET-OMat, 2 runs (288 to 744 atoms): 49 to 87 s each on 16 vCPUs (Intel Xeon).", "PBEsol relaxation of the defect in the dipole's cell, with a search for lower electronic states, in our DFT code, 6 runs (744 atoms): 62 to 73 s each on one H100.", "PBEsol single point of the host alone in the dipole's cell, on a finer mesh, in our DFT code (744 atoms): 31 s on one H100.", "PBEsol single point of the defect in the dipole's cell, on a finer mesh, in our DFT code, 3 runs (744 atoms): 36 to 37 s each on one H100.", "r²SCAN single point of the defect in the dipole's cell, with a search for lower electronic states, in our DFT code (744 atoms): 76 s on one H100.", "r²SCAN single point of the host alone in the dipole's cell, with a search for lower electronic states, in our DFT code (744 atoms): 47 s on one H100.", "RPBE single point of the defect in the dipole's cell, with a search for lower electronic states, in our DFT code (744 atoms): 69 s on one H100.", "RPBE single point of the host alone in the dipole's cell, with a search for lower electronic states, in our DFT code (744 atoms): 30 s on one H200.", "PBEsol relaxation of the host alone in the perfect supercell, with a search for lower electronic states, in our DFT code (288 atoms): 209 s on 8 vCPUs (AMD EPYC).", "PBEsol relaxation of the defect in the perfect supercell, with a search for lower electronic states, in our DFT code (288 atoms): 370 s on 8 vCPUs (AMD EPYC).", "PBEsol single point of the host alone in the perfect supercell, on a finer mesh, in our DFT code (288 atoms): 161 s on 32 vCPUs (AMD EPYC).", "PBEsol single point of the defect in the perfect supercell, on a finer mesh, in our DFT code (288 atoms): 208 s on 32 vCPUs (AMD EPYC).", "r²SCAN single point of the defect in the perfect supercell, with a search for lower electronic states, in our DFT code (288 atoms): 427 s on 8 vCPUs (AMD EPYC).", "r²SCAN single point of the host alone in the perfect supercell, with a search for lower electronic states, in our DFT code (288 atoms): 309 s on 8 vCPUs (AMD EPYC).", "RPBE single point of the defect in the perfect supercell, with a search for lower electronic states, in our DFT code (288 atoms): 438 s on 8 vCPUs (AMD EPYC).", "RPBE single point of the host alone in the perfect supercell, with a search for lower electronic states, in our DFT code (288 atoms): 231 s on 8 vCPUs (AMD EPYC)."]}